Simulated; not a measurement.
{"formula": "In3O2F5", "space_group": "Pnma", "property": "Bader charges", "method": {"name": "r²SCAN, with Bader's analysis of the density", "program": "our DFT code", "known_error": "In our tests on over 100 crystals, our DFT code's and VASP's mean charges of an element differed by 0.01 e in the median, and by about 0.3 e at most, in perchlorates, where our DFT code's match a calculation with all the electrons."}, "notes": ["Sites are numbered by element in the order of the structure's list, and are given only where an element's atoms differ by 0.05 e or more.", "A Bader charge is not an oxidation state: in a salt it's usually smaller, and in an alloy it also counts how the atoms share the space.", "Our own script averages the atoms' charges, and gives any maximum of the density on a bond between two like atoms of a non-metal or metalloid to those atoms.", "The remaining notes are on the crystal's structure and ground state.", "The gap of an oxide of Zn, Cd, In or tetravalent Sn in r²SCAN is often half the real one."], "structure": {"cell": {"a": 5.444, "b": 16.802, "c": 5.109}, "sites": [["In", "4c", 0.2317, 0.25, 0.0481], ["In", "8d", 0.1665, 0.0961, 0.4598], ["O", "8d", 0.0443, 0.6682, 0.7979], ["F", "4c", 0.0937, 0.25, 0.6574], ["F", "8d", 0.1238, 0.5132, 0.7107], ["F", "8d", 0.1657, 0.6214, 0.3194]], "relaxed_in": "r²SCAN", "starting_structure": "a guess, made by putting other elements into another crystal's structure, and relaxing or resizing it with learned potentials"}, "values": {"mean_charges_e": {"In": 2.13, "O": -1.26, "F": -0.77}, "charges_of_unlike_sites_e": {"In1": 2.09, "In2": 2.15}, "mean_basin_volumes_Å3": {"In": 11.0, "O": 12.0, "F": 11.9}}, "ground_state": {"method": "r²SCAN", "program": "our DFT code", "energy_above_hull_meV_per_atom": 9, "magnetic_order": "none"}, "run_times": {"this_property": ["Our DFT code, r²SCAN single point with Bader charges (40 atoms, 100 k-points): 22 s on 16 vCPUs (AMD EPYC)."]}}